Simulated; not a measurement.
{"series": "Adsorption of H on bare Al₂O₃", "what_changes": "its form and face", "about": "These values are gathered from the members' own records, and the series may have further members that aren't given here. A pair of members is compared in the methods that have both. The methods disagree on it if two put it in opposite orders, each by more than any stated margin, and it's otherwise too close to tell if one is within that margin. Signs are counted likewise. A percentage is null where the mean size is within the margin. Agreement between methods doesn't show that they're right.", "quantities": [{"quantity": "adsorption energy, in eV", "methods_and_checks": ["Plane-wave PAW DFT, with one adsorbate in a periodic slab's cell. A learned potential proposed the poses, r²SCAN+rVV10 relaxed the best, and the other functionals took its lowest structure, which they relaxed again on metals and left as it was elsewhere, so another form may be lower in them. Each value is for the lowest structure found in which the adsorbate stays whole, counted from the clean slab and the free adsorbate, and is negative for binding. A member that reacted in every start, or in effect in its lowest structure, is missing. Reactions weren't searched for and no barrier was calculated, so a member with no remark on a lower product may be only metastable too. Members can also differ in their cell, as each one's coverage shows, and unlike surfaces in their slab's thickness and in how fully they're ended."], "members": [{"member": "bare α-Al₂O₃(0001)", "note": "0.7 per nm²; H bonded to the surface's O at 0.97 Å; its class is unchecked against measurements", "r²SCAN+rVV10": -1.2, "rev-vdW-DF2": -1.27, "RPBE-D3": -1.2, "HSE06-D3": -1.14, "ωB97M-V": -0.97}, {"member": "bare α-Al₂O₃(1-102)", "note": "0.8 per nm²; H bonded to the surface's O at 0.99 Å; its class is unchecked against measurements", "r²SCAN+rVV10": -0.79, "rev-vdW-DF2": -0.93, "RPBE-D3": -0.81, "HSE06-D3": -0.69, "ωB97M-V": -0.53}, {"member": "bare amorphous Al₂O₃", "note": "0.9 per nm²; H bonded to the surface's O at 0.96 Å; on a denser k-mesh than usual; this state may have a partly filled band, so its energy may depend more than usual on the coverage; its class is unchecked against measurements; its own record has a doubt", "r²SCAN+rVV10": -0.95, "rev-vdW-DF2": -1.24, "RPBE-D3": -0.87}], "agreement": {"margin": 0.05, "all methods": {"on_each_member's_sign": {"agree": 3, "disagree": 0}, "on_each_pair's_order": {"agree": 2, "disagree": 0, "too_close_to_tell": 1}}, "rev-vdW-DF2 against r²SCAN+rVV10": {"on_each_member's_sign": {"agree": 3, "disagree": 0}, "on_each_pair's_order": {"agree": 2, "disagree": 0, "too_close_to_tell": 1}, "mean_difference": -0.167, "mean_absolute_difference_as_percent_of_the_mean_size": 17.0, "mean_absolute_difference_in_changes_between_members_as_percent_of_their_mean_size": 53.7}, "RPBE-D3 against r²SCAN+rVV10": {"on_each_member's_sign": {"agree": 3, "disagree": 0}, "on_each_pair's_order": {"agree": 3, "disagree": 0}, "mean_difference": 0.02, "mean_absolute_difference_as_percent_of_the_mean_size": 3.4, "mean_absolute_difference_in_changes_between_members_as_percent_of_their_mean_size": 24.4}, "HSE06-D3 against r²SCAN+rVV10": {"on_each_member's_sign": {"agree": 2, "disagree": 0}, "on_each_pair's_order": {"agree": 1, "disagree": 0}, "mean_difference": 0.08, "mean_absolute_difference_as_percent_of_the_mean_size": 8.0, "mean_absolute_difference_in_changes_between_members_as_percent_of_their_mean_size": 9.8}, "ωB97M-V against r²SCAN+rVV10": {"on_each_member's_sign": {"agree": 2, "disagree": 0}, "on_each_pair's_order": {"agree": 1, "disagree": 0}, "mean_difference": 0.245, "mean_absolute_difference_as_percent_of_the_mean_size": 24.6, "mean_absolute_difference_in_changes_between_members_as_percent_of_their_mean_size": 7.3}}}]}